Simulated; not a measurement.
{"title": "Electromigration through the bulk of PdSi: activation energies and diffusion coefficients", "crystal": {"formula": "PdSi", "structure": "MnP type", "space group": "Pnma (62)", "r²SCAN conventional cell's edges in Å, and its angles": [5.583, 3.45, 6.13, 90.0, 90.0, 90.0]}, "method": "Plane-wave PAW DFT in our DFT code, in a periodic cell of 96 sites, at the perfect crystal's lattice at 0 K, with no spin–orbit coupling or zero-point energy. The learned potential PET-MAD proposed the starting structures, and gives none of the values. Structures and vibrations are r²SCAN's, without spin, with 0.25 eV of Gaussian smearing and k-points about 0.26 Å⁻¹ apart. Energies are single points on an interpolated mesh that is three times as fine, extrapolated from 0.15 eV of smearing to none, each with a search for lower electronic and magnetic states at 0.41 Å⁻¹. PBEsol and RPBE take those structures, scaled to their own volumes of the crystal. The smooth cutoff's middle is 390 eV in r²SCAN and 360 eV in the others. Each energy is corrected to zero pressure, by r²SCAN's stress and bulk modulus. Saddles are from climbing-image elastic bands, and each carrier counts only the lowest routes that were found.", "lab_check": "This method missed its lab check. The main method differed from the measured values of 12 energies of vacancies' formation and migration by 12% on average; 5 elements' activation energies of self-diffusion by 3% on average; 5 elements' diffusion coefficients at high temperatures by a factor of 6.9 on average (all too low); 7 tracers' activation energies in compounds by 27% on average (5 too high); and 4 tracers' diffusion coefficients in compounds by a factor of 110 on average (all too low). Those are in Al, Co, Cu, Mo, MoSi2, Ni2Si, Ni3Al, NiAl, TiAl and W, and we found no firm value for Ru, Rh or Ir. Only the compounds' tracers were outside our limits. Compounds were taken as exactly stoichiometric, though a slight excess of one element can move their energies by more than these misses.", "our_tests": "In r²SCAN, in five or six crystals of high symmetry, cells of over twice the size moved 24 single defects' formation energies by 2% on average (0.13 eV at most), and 10 vacancies' barriers by 2% (0.08 eV). One of those cells' 9 searches for an interstitial missed its lowest form, by 0.2 eV. Denser k-points moved such energies by under 1% on average, and prefactors by up to threefold. A second search, on another potential, repeated 20 of 20 defects' barriers, and VASP's single points differed on 13 by under 1% on average (0.04 eV at most). A search can still miss a lower form or route. ", "about": "A current moves atoms by biasing their diffusion, and this gives that diffusion through the bulk, from the listed carriers alone. Their walks' count of parallel paths can be threefold off. A narrow line's surfaces and boundaries are usually faster. An activation energy is the slope of an Arrhenius plot at 300 °C, and includes the carrier's formation. An element's D is its drift speed under a unit force on its atoms, times kT. It counts only net transport. Cycles that swap like atoms add nothing to it, so a tracer can diffuse many times faster, with a lower activation energy. The faster element's drift first changes the composition, while a void needs whole formula units to leave, whose D is that with the composition kept. The divacancy has one vacancy of each element, and an antisite's vacancy is on the sites that the antisite has joined. Defects are dilute and in equilibrium, which a real film may be far from at 400 °C or less. All methods take their entropies from r²SCAN's classical harmonic vibrations, with any under 1.0 THz raised to that, and with an even thermal expansion to first order. Electrons' and spins' entropies are left out. A compound's formation energies are effective ones: the slope of the Arrhenius plot of a defect's number at 300 °C, at a fixed composition, which is about zero for the defect that holds an excess. An excess of either element is held in solution, though a real crystal may shed it as another phase. The temperatures stand for a working chip, an accelerated test and the hottest step in making its wiring, at zero pressure. The current's force isn't calculated here.", "carriers that rest as other defects, in r²SCAN": {"Si interstitial": "Si on Pd's site and Pd interstitial"}, "by composition": {"stoichiometric": {"along a": {"each carrier's activation energy at its limiting saddle, eV": {"Pd vacancy": {"r²SCAN": 3.1, "PBEsol": 3.33, "RPBE": 2.78}, "Si vacancy": {"r²SCAN": 1.92, "PBEsol": 2.21, "RPBE": 1.77}, "Pd antisite with a vacancy": {"r²SCAN": 3.78, "PBEsol": 3.99, "RPBE": 3.52}, "Si antisite with a vacancy": {"r²SCAN": 4.14, "PBEsol": 4.55, "RPBE": 3.68}, "divacancy": {"r²SCAN": 2.43, "PBEsol": 2.62, "RPBE": 2.2}, "Pd interstitial": {"r²SCAN": 3.63, "PBEsol": 3.63, "RPBE": 3.32}, "Si interstitial": {"r²SCAN": 3.52, "PBEsol": 3.68, "RPBE": 3.11}}, "Pd": {"set mainly, in r²SCAN at 300 °C, by the": "divacancy", "activation energy, eV": {"r²SCAN": 2.41, "PBEsol": 2.6, "RPBE": 2.19, "spread": "0.42 eV, or 17% of their mean size"}, "r²SCAN prefactor, cm²/s": 0.01, "r²SCAN activation volume, in atoms' volumes": 1.04, "log10 of D, in cm²/s": {"100 °C": {"r²SCAN": -34.5, "PBEsol": -37.1, "RPBE": -31.4, "spread": 5.7}, "300 °C": {"r²SCAN": -23.1, "PBEsol": -24.8, "RPBE": -21.1, "spread": 3.7}, "400 °C": {"r²SCAN": -19.9, "PBEsol": -21.4, "RPBE": -18.2, "spread": 3.2}}}, "Si": {"set mainly, in r²SCAN at 300 °C, by the": "Si vacancy", "activation energy, eV": {"r²SCAN": 1.9, "PBEsol": 2.2, "RPBE": 1.75, "spread": "0.45 eV, or 23% of their mean size"}, "r²SCAN prefactor, cm²/s": 0.03, "r²SCAN activation volume, in atoms' volumes": 0.89, "log10 of D, in cm²/s": {"100 °C": {"r²SCAN": -27.2, "PBEsol": -31.1, "RPBE": -25.2, "spread": 5.9}, "300 °C": {"r²SCAN": -18.2, "PBEsol": -20.7, "RPBE": -16.9, "spread": 3.8}, "400 °C": {"r²SCAN": -15.7, "PBEsol": -17.8, "RPBE": -14.6, "spread": 3.2}}}, "whole formula units": {"set mainly, in r²SCAN at 300 °C, by the": "divacancy", "activation energy, eV": {"r²SCAN": 2.41, "PBEsol": 2.6, "RPBE": 2.19, "spread": "0.42 eV, or 17% of their mean size"}, "r²SCAN prefactor, cm²/s": 0.03, "r²SCAN activation volume, in atoms' volumes": 1.04, "log10 of D, in cm²/s": {"100 °C": {"r²SCAN": -34.2, "PBEsol": -36.8, "RPBE": -31.1, "spread": 5.7}, "300 °C": {"r²SCAN": -22.8, "PBEsol": -24.5, "RPBE": -20.8, "spread": 3.7}, "400 °C": {"r²SCAN": -19.6, "PBEsol": -21.1, "RPBE": -17.9, "spread": 3.2}}}}, "along b": {"each carrier's activation energy at its limiting saddle, eV": {"Pd vacancy": {"r²SCAN": 2.38, "PBEsol": 2.53, "RPBE": 2.14}, "Si vacancy": {"r²SCAN": 1.73, "PBEsol": 1.88, "RPBE": 1.57}, "Pd antisite with a vacancy": {"r²SCAN": 3.31, "PBEsol": 3.4, "RPBE": 3.04}, "Si antisite with a vacancy": {"r²SCAN": 3.34, "PBEsol": 3.82, "RPBE": 3.0}, "divacancy": {"r²SCAN": 2.35, "PBEsol": 2.55, "RPBE": 2.11}, "Pd interstitial": {"r²SCAN": 3.45, "PBEsol": 3.37, "RPBE": 3.12}, "Si interstitial": {"r²SCAN": 3.31, "PBEsol": 3.4, "RPBE": 2.93}}, "Pd": {"set mainly, in r²SCAN at 300 °C, by the": "divacancy", "shares in that control, as d ln D / d ln(the carrier's rate)": {"Pd vacancy": 0.34, "divacancy": 0.66}, "activation energy, eV": {"r²SCAN": 2.35, "PBEsol": 2.53, "RPBE": 2.11, "spread": "0.42 eV, or 18% of their mean size"}, "r²SCAN prefactor, cm²/s": 0.02, "r²SCAN activation volume, in atoms' volumes": 0.88, "log10 of D, in cm²/s": {"100 °C": {"r²SCAN": -33.4, "PBEsol": -35.9, "RPBE": -30.2, "spread": 5.7}, "300 °C": {"r²SCAN": -22.4, "PBEsol": -23.9, "RPBE": -20.3, "spread": 3.6}, "400 °C": {"r²SCAN": -19.3, "PBEsol": -20.6, "RPBE": -17.5, "spread": 3.1}}}, "Si": {"set mainly, in r²SCAN at 300 °C, by the": "Si vacancy", "activation energy, eV": {"r²SCAN": 1.74, "PBEsol": 1.91, "RPBE": 1.59, "spread": "0.32 eV, or 18% of their mean size"}, "r²SCAN prefactor, cm²/s": 0.02, "r²SCAN activation volume, in atoms' volumes": 0.82, "log10 of D, in cm²/s": {"100 °C": {"r²SCAN": -25.3, "PBEsol": -27.8, "RPBE": -23.2, "spread": 4.6}, "300 °C": {"r²SCAN": -17.1, "PBEsol": -18.8, "RPBE": -15.8, "spread": 3.0}, "400 °C": {"r²SCAN": -14.8, "PBEsol": -16.3, "RPBE": -13.7, "spread": 2.6}}}, "whole formula units": {"set mainly, in r²SCAN at 300 °C, by the": "divacancy", "shares in that control, as d ln D / d ln(the carrier's rate)": {"Pd vacancy": 0.34, "divacancy": 0.66}, "activation energy, eV": {"r²SCAN": 2.35, "PBEsol": 2.53, "RPBE": 2.11, "spread": "0.42 eV, or 18% of their mean size"}, "r²SCAN prefactor, cm²/s": 0.04, "r²SCAN activation volume, in atoms' volumes": 0.88, "log10 of D, in cm²/s": {"100 °C": {"r²SCAN": -33.1, "PBEsol": -35.6, "RPBE": -29.9, "spread": 5.7}, "300 °C": {"r²SCAN": -22.1, "PBEsol": -23.6, "RPBE": -20.0, "spread": 3.6}, "400 °C": {"r²SCAN": -19.0, "PBEsol": -20.3, "RPBE": -17.2, "spread": 3.1}}}}, "along c": {"each carrier's activation energy at its limiting saddle, eV": {"Pd vacancy": {"r²SCAN": 3.1, "PBEsol": 3.33, "RPBE": 2.78}, "Si vacancy": {"r²SCAN": 1.92, "PBEsol": 2.21, "RPBE": 1.77}, "Pd antisite with a vacancy": {"r²SCAN": 3.75, "PBEsol": 3.93, "RPBE": 3.47}, "Si antisite with a vacancy": {"r²SCAN": 4.14, "PBEsol": 4.55, "RPBE": 3.68}, "divacancy": {"r²SCAN": 2.43, "PBEsol": 2.62, "RPBE": 2.2}, "Pd interstitial": {"r²SCAN": 3.63, "PBEsol": 3.63, "RPBE": 3.32}, "Si interstitial": {"r²SCAN": 3.31, "PBEsol": 3.4, "RPBE": 2.93}}, "Pd": {"set mainly, in r²SCAN at 300 °C, by the": "divacancy", "activation energy, eV": {"r²SCAN": 2.41, "PBEsol": 2.6, "RPBE": 2.18, "spread": "0.42 eV, or 17% of their mean size"}, "r²SCAN prefactor, cm²/s": 0.01, "r²SCAN activation volume, in atoms' volumes": 1.03, "log10 of D, in cm²/s": {"100 °C": {"r²SCAN": -34.4, "PBEsol": -37.0, "RPBE": -31.3, "spread": 5.7}, "300 °C": {"r²SCAN": -23.0, "PBEsol": -24.7, "RPBE": -21.0, "spread": 3.7}, "400 °C": {"r²SCAN": -19.9, "PBEsol": -21.4, "RPBE": -18.2, "spread": 3.2}}}, "Si": {"set mainly, in r²SCAN at 300 °C, by the": "Si vacancy", "activation energy, eV": {"r²SCAN": 1.92, "PBEsol": 2.21, "RPBE": 1.77, "spread": "0.43 eV, or 22% of their mean size"}, "r²SCAN prefactor, cm²/s": 0.06, "r²SCAN activation volume, in atoms' volumes": 0.91, "log10 of D, in cm²/s": {"100 °C": {"r²SCAN": -27.1, "PBEsol": -31.0, "RPBE": -25.1, "spread": 5.9}, "300 °C": {"r²SCAN": -18.1, "PBEsol": -20.6, "RPBE": -16.8, "spread": 3.8}, "400 °C": {"r²SCAN": -15.5, "PBEsol": -17.7, "RPBE": -14.4, "spread": 3.3}}}, "whole formula units": {"set mainly, in r²SCAN at 300 °C, by the": "divacancy", "activation energy, eV": {"r²SCAN": 2.41, "PBEsol": 2.6, "RPBE": 2.18, "spread": "0.42 eV, or 17% of their mean size"}, "r²SCAN prefactor, cm²/s": 0.03, "r²SCAN activation volume, in atoms' volumes": 1.03, "log10 of D, in cm²/s": {"100 °C": {"r²SCAN": -34.1, "PBEsol": -36.7, "RPBE": -31.0, "spread": 5.7}, "300 °C": {"r²SCAN": -22.7, "PBEsol": -24.4, "RPBE": -20.7, "spread": 3.7}, "400 °C": {"r²SCAN": -19.6, "PBEsol": -21.1, "RPBE": -17.9, "spread": 3.2}}}}}, "0.2 at.% more Pd": {"along a": {"each carrier's activation energy at its limiting saddle, eV": {"Pd vacancy": {"r²SCAN": 3.91, "PBEsol": 4.14, "RPBE": 3.53}, "Si vacancy": {"r²SCAN": 1.11, "PBEsol": 1.4, "RPBE": 1.02}, "Pd antisite with a vacancy": {"r²SCAN": 1.35, "PBEsol": 1.56, "RPBE": 1.28}, "Si antisite with a vacancy": {"r²SCAN": 6.57, "PBEsol": 6.98, "RPBE": 5.91}, "divacancy": {"r²SCAN": 2.43, "PBEsol": 2.62, "RPBE": 2.2}, "Pd interstitial": {"r²SCAN": 2.82, "PBEsol": 2.82, "RPBE": 2.57}, "Si interstitial": {"r²SCAN": 4.33, "PBEsol": 4.49, "RPBE": 3.85}}, "Pd": {"set mainly, in r²SCAN at 300 °C, by the": "Pd antisite with a vacancy", "activation energy, eV": {"r²SCAN": 1.33, "PBEsol": 1.53, "RPBE": 1.27, "spread": "0.27 eV, or 19% of their mean size"}, "r²SCAN prefactor, cm²/s": 3e-07, "r²SCAN activation volume, in atoms' volumes": -0.63, "log10 of D, in cm²/s": {"100 °C": {"r²SCAN": -24.6, "PBEsol": -26.3, "RPBE": -23.6, "spread": 2.7}, "300 °C": {"r²SCAN": -18.3, "PBEsol": -19.0, "RPBE": -17.6, "spread": 1.4}, "400 °C": {"r²SCAN": -16.5, "PBEsol": -17.0, "RPBE": -16.0, "spread": 1.0}}}, "Si": {"set mainly, in r²SCAN at 300 °C, by the": "Si vacancy", "activation energy, eV": {"r²SCAN": 1.09, "PBEsol": 1.39, "RPBE": 1.01, "spread": "0.39 eV, or 33% of their mean size"}, "r²SCAN prefactor, cm²/s": 0.0003, "r²SCAN activation volume, in atoms' volumes": 0.37, "log10 of D, in cm²/s": {"100 °C": {"r²SCAN": -18.3, "PBEsol": -21.9, "RPBE": -17.1, "spread": 4.8}, "300 °C": {"r²SCAN": -13.1, "PBEsol": -15.3, "RPBE": -12.3, "spread": 3.0}, "400 °C": {"r²SCAN": -11.7, "PBEsol": -13.5, "RPBE": -11.0, "spread": 2.5}}}, "whole formula units": {"set mainly, in r²SCAN at 300 °C, by the": "Pd antisite with a vacancy", "activation energy, eV": {"r²SCAN": 1.33, "PBEsol": 1.53, "RPBE": 1.27, "spread": "0.27 eV, or 19% of their mean size"}, "r²SCAN prefactor, cm²/s": 6e-07, "r²SCAN activation volume, in atoms' volumes": -0.63, "log10 of D, in cm²/s": {"100 °C": {"r²SCAN": -24.3, "PBEsol": -26.0, "RPBE": -23.3, "spread": 2.7}, "300 °C": {"r²SCAN": -18.0, "PBEsol": -18.7, "RPBE": -17.3, "spread": 1.4}, "400 °C": {"r²SCAN": -16.2, "PBEsol": -16.7, "RPBE": -15.7, "spread": 1.0}}}}, "along b": {"each carrier's activation energy at its limiting saddle, eV": {"Pd vacancy": {"r²SCAN": 3.19, "PBEsol": 3.34, "RPBE": 2.88}, "Si vacancy": {"r²SCAN": 0.92, "PBEsol": 1.07, "RPBE": 0.83}, "Pd antisite with a vacancy": {"r²SCAN": 0.88, "PBEsol": 0.97, "RPBE": 0.8}, "Si antisite with a vacancy": {"r²SCAN": 5.77, "PBEsol": 6.25, "RPBE": 5.23}, "divacancy": {"r²SCAN": 2.35, "PBEsol": 2.55, "RPBE": 2.11}, "Pd interstitial": {"r²SCAN": 2.64, "PBEsol": 2.56, "RPBE": 2.37}, "Si interstitial": {"r²SCAN": 4.12, "PBEsol": 4.21, "RPBE": 3.68}}, "Pd": {"set mainly, in r²SCAN at 300 °C, by the": "Pd antisite with a vacancy", "activation energy, eV": {"r²SCAN": 0.83, "PBEsol": 0.92, "RPBE": 0.75, "spread": "0.17 eV, or 20% of their mean size"}, "r²SCAN prefactor, cm²/s": 3e-08, "r²SCAN activation volume, in atoms' volumes": -0.85, "log10 of D, in cm²/s": {"100 °C": {"r²SCAN": -18.8, "PBEsol": -19.1, "RPBE": -17.8, "spread": 1.3}, "300 °C": {"r²SCAN": -14.8, "PBEsol": -14.6, "RPBE": -14.2, "spread": 0.6}, "400 °C": {"r²SCAN": -13.7, "PBEsol": -13.4, "RPBE": -13.2, "spread": 0.5}}}, "Si": {"set mainly, in r²SCAN at 300 °C, by the": "Si vacancy", "activation energy, eV": {"r²SCAN": 0.93, "PBEsol": 1.06, "RPBE": 0.84, "spread": "0.22 eV, or 23% of their mean size"}, "r²SCAN prefactor, cm²/s": 0.0001, "r²SCAN activation volume, in atoms' volumes": 0.28, "log10 of D, in cm²/s": {"100 °C": {"r²SCAN": -16.4, "PBEsol": -18.2, "RPBE": -15.2, "spread": 3.0}, "300 °C": {"r²SCAN": -12.0, "PBEsol": -13.3, "RPBE": -11.2, "spread": 2.1}, "400 °C": {"r²SCAN": -10.8, "PBEsol": -11.9, "RPBE": -10.1, "spread": 1.8}}}, "whole formula units": {"set mainly, in r²SCAN at 300 °C, by the": "Pd antisite with a vacancy", "activation energy, eV": {"r²SCAN": 0.83, "PBEsol": 0.99, "RPBE": 0.76, "spread": "0.23 eV, or 27% of their mean size"}, "r²SCAN prefactor, cm²/s": 7e-08, "r²SCAN activation volume, in atoms' volumes": -0.83, "log10 of D, in cm²/s": {"100 °C": {"r²SCAN": -18.5, "PBEsol": -19.4, "RPBE": -17.5, "spread": 1.9}, "300 °C": {"r²SCAN": -14.5, "PBEsol": -14.5, "RPBE": -13.9, "spread": 0.6}, "400 °C": {"r²SCAN": -13.4, "PBEsol": -13.3, "RPBE": -13.0, "spread": 0.4}}}}, "along c": {"each carrier's activation energy at its limiting saddle, eV": {"Pd vacancy": {"r²SCAN": 3.91, "PBEsol": 4.14, "RPBE": 3.53}, "Si vacancy": {"r²SCAN": 1.11, "PBEsol": 1.4, "RPBE": 1.02}, "Pd antisite with a vacancy": {"r²SCAN": 1.32, "PBEsol": 1.5, "RPBE": 1.24}, "Si antisite with a vacancy": {"r²SCAN": 6.57, "PBEsol": 6.98, "RPBE": 5.91}, "divacancy": {"r²SCAN": 2.43, "PBEsol": 2.62, "RPBE": 2.2}, "Pd interstitial": {"r²SCAN": 2.82, "PBEsol": 2.82, "RPBE": 2.57}, "Si interstitial": {"r²SCAN": 4.12, "PBEsol": 4.21, "RPBE": 3.68}}, "Pd": {"set mainly, in r²SCAN at 300 °C, by the": "Pd antisite with a vacancy", "activation energy, eV": {"r²SCAN": 1.28, "PBEsol": 1.5, "RPBE": 1.23, "spread": "0.27 eV, or 20% of their mean size"}, "r²SCAN prefactor, cm²/s": 8e-07, "r²SCAN activation volume, in atoms' volumes": -0.59, "log10 of D, in cm²/s": {"100 °C": {"r²SCAN": -23.4, "PBEsol": -25.5, "RPBE": -22.6, "spread": 2.9}, "300 °C": {"r²SCAN": -17.4, "PBEsol": -18.4, "RPBE": -16.8, "spread": 1.6}, "400 °C": {"r²SCAN": -15.7, "PBEsol": -16.4, "RPBE": -15.2, "spread": 1.2}}}, "Si": {"set mainly, in r²SCAN at 300 °C, by the": "Si vacancy", "activation energy, eV": {"r²SCAN": 1.11, "PBEsol": 1.4, "RPBE": 1.02, "spread": "0.37 eV, or 32% of their mean size"}, "r²SCAN prefactor, cm²/s": 0.0006, "r²SCAN activation volume, in atoms' volumes": 0.39, "log10 of D, in cm²/s": {"100 °C": {"r²SCAN": -18.2, "PBEsol": -21.8, "RPBE": -17.0, "spread": 4.8}, "300 °C": {"r²SCAN": -13.0, "PBEsol": -15.2, "RPBE": -12.2, "spread": 3.0}, "400 °C": {"r²SCAN": -11.5, "PBEsol": -13.4, "RPBE": -10.9, "spread": 2.5}}}, "whole formula units": {"set mainly, in r²SCAN at 300 °C, by the": "Pd antisite with a vacancy", "activation energy, eV": {"r²SCAN": 1.28, "PBEsol": 1.5, "RPBE": 1.23, "spread": "0.27 eV, or 20% of their mean size"}, "r²SCAN prefactor, cm²/s": 2e-06, "r²SCAN activation volume, in atoms' volumes": -0.59, "log10 of D, in cm²/s": {"100 °C": {"r²SCAN": -23.1, "PBEsol": -25.2, "RPBE": -22.3, "spread": 2.9}, "300 °C": {"r²SCAN": -17.1, "PBEsol": -18.1, "RPBE": -16.5, "spread": 1.6}, "400 °C": {"r²SCAN": -15.4, "PBEsol": -16.1, "RPBE": -14.9, "spread": 1.2}}}}}, "0.2 at.% more Si": {"along a": {"each carrier's activation energy at its limiting saddle, eV": {"Pd vacancy": {"r²SCAN": 2.38, "PBEsol": 2.5, "RPBE": 2.15}, "Si vacancy": {"r²SCAN": 2.65, "PBEsol": 3.03, "RPBE": 2.4}, "Pd antisite with a vacancy": {"r²SCAN": 5.96, "PBEsol": 6.46, "RPBE": 5.42}, "Si antisite with a vacancy": {"r²SCAN": 1.96, "PBEsol": 2.08, "RPBE": 1.78}, "divacancy": {"r²SCAN": 2.43, "PBEsol": 2.62, "RPBE": 2.2}, "Pd interstitial": {"r²SCAN": 4.36, "PBEsol": 4.46, "RPBE": 3.95}, "Si interstitial": {"r²SCAN": 2.79, "PBEsol": 2.86, "RPBE": 2.48}}, "Pd": {"set mainly, in r²SCAN at 300 °C, by the": "Si antisite with a vacancy", "activation energy, eV": {"r²SCAN": 2.01, "PBEsol": 2.1, "RPBE": 1.87, "spread": "0.24 eV, or 12% of their mean size"}, "r²SCAN prefactor, cm²/s": 5e-05, "r²SCAN activation volume, in atoms' volumes": 0.59, "log10 of D, in cm²/s": {"100 °C": {"r²SCAN": -31.4, "PBEsol": -32.8, "RPBE": -28.9, "spread": 3.9}, "300 °C": {"r²SCAN": -22.0, "PBEsol": -23.0, "RPBE": -20.3, "spread": 2.7}, "400 °C": {"r²SCAN": -19.3, "PBEsol": -20.2, "RPBE": -17.8, "spread": 2.4}}}, "Si": {"set mainly, in r²SCAN at 300 °C, by the": "Si vacancy", "shares in that control, as d ln D / d ln(the carrier's rate)": {"Si vacancy": 0.5, "Si antisite with a vacancy": 0.37, "divacancy": 0.13}, "activation energy, eV": {"r²SCAN": 2.36, "PBEsol": 2.19, "RPBE": 2.28, "spread": "0.17 eV, or 8% of their mean size"}, "r²SCAN prefactor, cm²/s": 0.03, "r²SCAN activation volume, in atoms' volumes": 0.88, "log10 of D, in cm²/s": {"100 °C": {"r²SCAN": -32.0, "PBEsol": -33.4, "RPBE": -29.5, "spread": 3.9}, "300 °C": {"r²SCAN": -22.2, "PBEsol": -23.5, "RPBE": -20.2, "spread": 3.3}, "400 °C": {"r²SCAN": -19.0, "PBEsol": -20.5, "RPBE": -17.2, "spread": 3.3}}}, "whole formula units": {"set mainly, in r²SCAN at 300 °C, by the": "Si vacancy", "shares in that control, as d ln D / d ln(the carrier's rate)": {"Si vacancy": 0.51, "divacancy": 0.39}, "activation energy, eV": {"r²SCAN": 2.49, "PBEsol": 2.69, "RPBE": 2.19, "spread": "0.50 eV, or 20% of their mean size"}, "r²SCAN prefactor, cm²/s": 0.3, "r²SCAN activation volume, in atoms' volumes": 1.02, "log10 of D, in cm²/s": {"100 °C": {"r²SCAN": -34.1, "PBEsol": -36.6, "RPBE": -31.0, "spread": 5.6}, "300 °C": {"r²SCAN": -22.4, "PBEsol": -24.2, "RPBE": -20.3, "spread": 3.9}, "400 °C": {"r²SCAN": -19.2, "PBEsol": -20.7, "RPBE": -17.6, "spread": 3.1}}}}, "along b": {"each carrier's activation energy at its limiting saddle, eV": {"Pd vacancy": {"r²SCAN": 1.66, "PBEsol": 1.71, "RPBE": 1.5}, "Si vacancy": {"r²SCAN": 2.46, "PBEsol": 2.71, "RPBE": 2.21}, "Pd antisite with a vacancy": {"r²SCAN": 5.49, "PBEsol": 5.87, "RPBE": 4.94}, "Si antisite with a vacancy": {"r²SCAN": 1.16, "PBEsol": 1.35, "RPBE": 1.1}, "divacancy": {"r²SCAN": 2.35, "PBEsol": 2.55, "RPBE": 2.11}, "Pd interstitial": {"r²SCAN": 4.17, "PBEsol": 4.19, "RPBE": 3.75}, "Si interstitial": {"r²SCAN": 2.58, "PBEsol": 2.58, "RPBE": 2.3}}, "Pd": {"set mainly, in r²SCAN at 300 °C, by the": "Si antisite with a vacancy", "activation energy, eV": {"r²SCAN": 1.19, "PBEsol": 1.51, "RPBE": 1.21, "spread": "0.32 eV, or 25% of their mean size"}, "r²SCAN prefactor, cm²/s": 2e-07, "r²SCAN activation volume, in atoms' volumes": 0.66, "log10 of D, in cm²/s": {"100 °C": {"r²SCAN": -22.8, "PBEsol": -25.2, "RPBE": -21.9, "spread": 3.3}, "300 °C": {"r²SCAN": -17.2, "PBEsol": -18.6, "RPBE": -16.5, "spread": 2.1}, "400 °C": {"r²SCAN": -15.6, "PBEsol": -16.5, "RPBE": -14.9, "spread": 1.6}}}, "Si": {"set mainly, in r²SCAN at 300 °C, by the": "Si antisite with a vacancy", "activation energy, eV": {"r²SCAN": 1.17, "PBEsol": 1.35, "RPBE": 1.12, "spread": "0.23 eV, or 19% of their mean size"}, "r²SCAN prefactor, cm²/s": 3e-08, "r²SCAN activation volume, in atoms' volumes": 0.67, "log10 of D, in cm²/s": {"100 °C": {"r²SCAN": -23.4, "PBEsol": -25.8, "RPBE": -22.5, "spread": 3.3}, "300 °C": {"r²SCAN": -17.8, "PBEsol": -19.4, "RPBE": -17.3, "spread": 2.1}, "400 °C": {"r²SCAN": -16.3, "PBEsol": -17.7, "RPBE": -15.7, "spread": 2.0}}}, "whole formula units": {"set mainly, in r²SCAN at 300 °C, by the": "Pd vacancy", "activation energy, eV": {"r²SCAN": 1.65, "PBEsol": 1.61, "RPBE": 1.48, "spread": "0.17 eV, or 11% of their mean size"}, "r²SCAN prefactor, cm²/s": 2e-05, "r²SCAN activation volume, in atoms' volumes": 0.48, "log10 of D, in cm²/s": {"100 °C": {"r²SCAN": -27.0, "PBEsol": -27.6, "RPBE": -24.9, "spread": 2.7}, "300 °C": {"r²SCAN": -19.2, "PBEsol": -19.7, "RPBE": -17.8, "spread": 1.9}, "400 °C": {"r²SCAN": -17.0, "PBEsol": -17.6, "RPBE": -15.8, "spread": 1.8}}}}, "along c": {"each carrier's activation energy at its limiting saddle, eV": {"Pd vacancy": {"r²SCAN": 2.38, "PBEsol": 2.5, "RPBE": 2.15}, "Si vacancy": {"r²SCAN": 2.65, "PBEsol": 3.03, "RPBE": 2.4}, "Pd antisite with a vacancy": {"r²SCAN": 5.93, "PBEsol": 6.41, "RPBE": 5.37}, "Si antisite with a vacancy": {"r²SCAN": 1.96, "PBEsol": 2.08, "RPBE": 1.78}, "divacancy": {"r²SCAN": 2.43, "PBEsol": 2.62, "RPBE": 2.2}, "Pd interstitial": {"r²SCAN": 4.36, "PBEsol": 4.46, "RPBE": 3.95}, "Si interstitial": {"r²SCAN": 2.58, "PBEsol": 2.58, "RPBE": 2.3}}, "Pd": {"set mainly, in r²SCAN at 300 °C, by the": "Si antisite with a vacancy", "activation energy, eV": {"r²SCAN": 2.01, "PBEsol": 2.1, "RPBE": 1.86, "spread": "0.24 eV, or 12% of their mean size"}, "r²SCAN prefactor, cm²/s": 6e-05, "r²SCAN activation volume, in atoms' volumes": 0.58, "log10 of D, in cm²/s": {"100 °C": {"r²SCAN": -31.3, "PBEsol": -32.8, "RPBE": -28.8, "spread": 4.0}, "300 °C": {"r²SCAN": -21.9, "PBEsol": -22.9, "RPBE": -20.3, "spread": 2.6}, "400 °C": {"r²SCAN": -19.2, "PBEsol": -20.1, "RPBE": -17.8, "spread": 2.3}}}, "Si": {"set mainly, in r²SCAN at 300 °C, by the": "Si vacancy", "shares in that control, as d ln D / d ln(the carrier's rate)": {"Si vacancy": 0.46, "Si antisite with a vacancy": 0.31, "Si interstitial": 0.13}, "activation energy, eV": {"r²SCAN": 2.4, "PBEsol": 2.47, "RPBE": 2.28, "spread": "0.19 eV, or 8% of their mean size"}, "r²SCAN prefactor, cm²/s": 0.1, "r²SCAN activation volume, in atoms' volumes": 0.79, "log10 of D, in cm²/s": {"100 °C": {"r²SCAN": -31.9, "PBEsol": -33.4, "RPBE": -29.4, "spread": 4.0}, "300 °C": {"r²SCAN": -22.0, "PBEsol": -22.7, "RPBE": -19.9, "spread": 2.8}, "400 °C": {"r²SCAN": -18.8, "PBEsol": -19.5, "RPBE": -16.9, "spread": 2.6}}}, "whole formula units": {"set mainly, in r²SCAN at 300 °C, by the": "Si vacancy", "shares in that control, as d ln D / d ln(the carrier's rate)": {"Si vacancy": 0.44, "Si antisite with a vacancy": 0.11, "divacancy": 0.3, "Si interstitial": 0.12}, "activation energy, eV": {"r²SCAN": 2.48, "PBEsol": 2.4, "RPBE": 2.11, "spread": "0.37 eV, or 16% of their mean size"}, "r²SCAN prefactor, cm²/s": 0.4, "r²SCAN activation volume, in atoms' volumes": 0.89, "log10 of D, in cm²/s": {"100 °C": {"r²SCAN": -34.0, "PBEsol": -34.9, "RPBE": -30.7, "spread": 4.2}, "300 °C": {"r²SCAN": -22.2, "PBEsol": -23.0, "RPBE": -20.2, "spread": 2.8}, "400 °C": {"r²SCAN": -19.1, "PBEsol": -20.0, "RPBE": -17.5, "spread": 2.5}}}}}}, "for reference, copper, calculated alike": {"set mainly, in r²SCAN at 300 °C, by the": "Cu vacancy", "activation energy, eV": {"r²SCAN": 1.96, "PBEsol": 2.07, "RPBE": 1.68, "spread": "0.39 eV, or 20% of their mean size"}, "r²SCAN prefactor, cm²/s": 0.05, "r²SCAN activation volume, in atoms' volumes": 0.83, "log10 of D, in cm²/s": {"100 °C": {"r²SCAN": -27.8, "PBEsol": -29.3, "RPBE": -24.1, "spread": 5.2}, "300 °C": {"r²SCAN": -18.6, "PBEsol": -19.5, "RPBE": -16.1, "spread": 3.4}, "400 °C": {"r²SCAN": -16.0, "PBEsol": -16.8, "RPBE": -13.9, "spread": 2.9}}}, "doubts": ["Some of these results are doubtful; see the notes after them."], "notes_on_the_results": {"doubts": ["For the Pd vacancy: The potential's search left paths untried or unsettled that might be lower.", "For the Pd antisite with a vacancy: The potential's search left paths untried or unsettled that might be lower. On the potential it also had a lower form that was too wide, deep or tangled to be followed.", "For the Si antisite with a vacancy: The potential's search left paths untried or unsettled that might be lower.", "For the divacancy: The potential's search left paths untried or unsettled that might be lower."]}}